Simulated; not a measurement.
{"material": "P4/nmm LaCuOS(001) on F-43m SiC(110)", "family": "junctions of semiconductors and insulators", "design": {"substrate": "SiC", "film": "LaCuOS", "fit": 1}, "method": "One abrupt interface between two stoichiometric slabs in vacuum, at 0 K, with the film strained to the substrate. Indices are on the axes of each space group's standard setting. Each crystal was relaxed beforehand in r²SCAN+rVV10 in VASP. The learned potential PET-MAD ranked its faces and endings, and with D3 chose the arrangement, and but for magnetic metals and some other magnets set the film's thinning and inner displacements and each slab's far face, which DFT holds as they are. r²SCAN+rVV10 in our DFT code (PAW, 480 eV, dipole correction) relaxed up to 6 Å on each side of the interface, and the same atoms of each slab alone, for up to three pairs of endings. The values are those of the pair with the highest work of separation less the cost of its two cuts, which is the potential's less what the bare slabs gain in DFT. Band edges are those of the unstrained bulk crystals in HSE06, plus any spin–orbit shift from r²SCAN in VASP, lined up by the atoms' potentials in each slab's middle, and followed to the interface along any field there.", "check_against_measurements": {"summary": "The valence offsets were compared with published measurements on 103 pairs, whatever face was measured, and the conduction offsets on 40, many of them derived from measured gaps. They were 0.91 and 0.93 eV off (root mean square). Half of the valence offsets were within 0.38 eV, but 19 missed by over 1 eV, and the worst by 3.9 eV. Sorted afterwards, those with a face that is said to be made neutral by a partly filled plane, or with a warning of a field, did no better than predicting no change, and those with a gap of over 6 eV were about 1.2 eV off. The work and the dipole are unchecked. About a fifth of the library was added after this comparison: most of its magnets, ordered alloys and semimetals, every crystal of over 24 atoms, and those with Pr, Nd or a noble gas.", "properties": {"valence offset": {"bar": "missed, with a mean error in a change of 0.92 eV, against a bar of 0.35 and 1.76 for predicting no change", "least_change_taken_as_resolved": "0.95 eV"}, "conduction offset": {"bar": "missed, with a mean error in a change of 0.70 eV, against a bar of 0.35 and 1.42 for predicting no change", "least_change_taken_as_resolved": "0.95 eV"}}}, "known_limit": "Our DFT code often warns that a k-mesh, which is shifted off Γ, lacks the crystal's symmetry. For 107 bulk crystals with that warning, the HSE06 gaps were within 0.1 eV of VASP's. Its effect on the slabs is untested.", "warnings": ["Nothing tests how far the two crystals would react in time, or whether this interface could be grown. Other faces, endings or oxygen contents can give very different values."], "caution": "Some of these results are doubtful; see the notes after them.", "substrate": {"formula": "SiC", "space_group": "F-43m", "lattice_lengths_A": [4.35, 4.35, 4.35], "face": "(110)", "cells_in_the_ending": 1, "outer_planes_before_relaxing": "SiC, SiC at 1.5 Å", "on_the_relaxed_bare_face": "each element's outermost atom lies at a depth of 0.0 Å for C and 0.2 Å for Si", "hse06_gap_eV": 2.22, "r2scan_rvv10_gap_without_spin_orbit_coupling_eV": 1.68, "spin_orbit_coupling_included": false, "bare_ionisation_energy_eV": 6.71, "bare_electron_affinity_eV": 4.49}, "film": {"formula": "LaCuOS", "space_group": "P4/nmm", "lattice_lengths_A": [3.965, 3.965, 8.464], "face": "(001)", "cells_in_the_ending": 1, "outer_planes_before_relaxing": "Cu, S at 1.3 Å, La at 3.0 Å (the cut goes through a plane of Cu₂, and leaves it partly filled, with Cu)", "on_the_relaxed_bare_face": "each element's outermost atom lies at a depth of 0.0 Å for Cu, 0.5 Å for S, 2.4 Å for La and 3.6 Å for O", "note": "The lattice lengths are the unstrained crystal's, and the bare levels the strained film's.", "hse06_gap_eV": 2.86, "r2scan_rvv10_gap_without_spin_orbit_coupling_eV": 1.91, "spin_orbit_coupling_included": true, "bare_ionisation_energy_eV": 5.74, "bare_electron_affinity_eV": 2.88}, "fit": "5 cells of LaCuOS(001) on 6 of SiC(110), with [2-10] along [001], in 80.3 Å² and 264 atoms; the film is strained by +4.1% and −1.8% in the plane and −1.3% along its normal", "values": {"valence_offset_eV": 0.27, "conduction_offset_eV": 0.9, "work_of_separation_J_per_m2": 1.84, "shortest_distance_across_A": 1.95, "interface_dipole_eV": -0.71, "alignment": "staggered (type II), with the lower conduction edge in SiC and the higher valence edge in LaCuOS"}, "standard_errors": {}, "definitions": {"valence_offset_eV": "The film's valence edge less the substrate's.", "conduction_offset_eV": "The film's conduction edge less the substrate's.", "work_of_separation_J_per_m2": "The energy to part the interface into two relaxed slabs, with the film still strained.", "shortest_distance_across_A": "The shortest distance between an atom of the substrate and one of the film.", "interface_dipole_eV": "How far joining raises the film's levels against the substrate's, from where a common vacuum level puts them."}, "search": ["the learned potential PET-MAD, with D3's dispersion, relaxed 32 placings, and has a work of separation of 1.98 J/m² for this one", "SiC ends, before relaxing and in one cell of its face, in SiC, SiC at 1.5 Å", "LaCuOS ends, before relaxing and in one cell of its face, in Cu, S at 1.3 Å, La at 3.0 Å (the cut goes through a plane of Cu₂, and leaves it partly filled, with Cu)"], "other_endings": [], "bonding": "shortest distance across 1.95 Å (Cu–C, the film's atom first); contacts within 1.17 times their covalent radii and 0.7 Å of both atoms' shortest: Cu–C 7.5 per nm² at 1.95–2.19 Å, S–Si 3.7 per nm² at 2.20–2.29 Å, Cu–Si 3.7 per nm² at 2.52–2.58 Å", "structure": {"cell_A": [[0.0, 8.701, 0.0], [-9.228, 0.0, 0.0], [0.0, 0.0, 56.0]], "symbols": "Si C Si C Si C Si C Si C Si C Si C Si C Si C Si C Si C Si C Si C Si C Si C Si C Si C Si C Si C Si C Si C Si C Si C Si C Si C Si C Si C Si C Si C Si C Si C Si C Si C Si C Si C Si C Si C Si C Si C Si C Si C Si C Si C Si C Si C Si C Si C Si C Si C Si C Si C Si C Si C Si C Si C Si C Si C Si C Si C Si C Si C Si C Si C Si C Si C Si C Si C Si C Si C Si C Si C Si C Cu S La O O La S Cu Cu S La O O La S Cu Cu S La O O La S Cu Cu S La O O La S Cu Cu S La O O La S Cu Cu S La O O La S Cu Cu S La O O La S Cu Cu S La O O La S Cu Cu S La O O La S Cu Cu S La O O La S Cu Cu S La O O La S Cu Cu S La O O La S Cu Cu S La O O La S Cu Cu S La O O La S Cu Cu S La O O La S Cu", "substrate_atoms": 144, "positions_from_the_learned_potential_A": [[-4.62, 1.95, 6.89], [-6.15, 1.13, 6.65], [-6.15, 0.0, 8.12], [-4.62, 3.29, 8.16], [-4.62, 2.17, 9.73], [-6.15, 1.08, 9.7], [-6.15, 0.0, 11.25], [-4.62, 3.27, 11.25], [-4.61, 2.18, 12.78], [-6.15, 1.09, 12.78], [-6.15, 0.0, 14.32], [-4.61, 3.26, 14.32], [-4.61, 2.18, 15.86], [-6.15, 1.09, 15.86], [-6.15, 0.0, 17.4], [-4.61, 3.26, 17.4], [-4.61, 2.18, 18.95], [-6.14, 1.09, 18.96], [-6.14, 8.69, 20.5], [-4.61, 3.26, 20.48], [-4.6, 2.18, 22.03], [-6.14, 1.1, 22.06], [-6.13, 8.65, 23.61], [-4.57, 3.17, 23.58], [-4.62, 6.3, 6.89], [-6.15, 5.48, 6.65], [-6.15, 4.35, 8.12], [-4.62, 7.64, 8.16], [-4.62, 6.52, 9.73], [-6.15, 5.43, 9.7], [-6.15, 4.35, 11.25], [-4.62, 7.62, 11.25], [-4.61, 6.53, 12.78], [-6.15, 5.44, 12.78], [-6.15, 4.35, 14.32], [-4.61, 7.61, 14.32], [-4.61, 6.53, 15.86], [-6.15, 5.44, 15.86], [-6.15, 4.35, 17.4], [-4.61, 7.61, 17.4], [-4.61, 6.52, 18.94], [-6.15, 5.43, 18.95], [-6.15, 4.35, 20.5], [-4.62, 7.59, 20.49], [-4.62, 6.5, 22.06], [-6.16, 5.38, 22.11], [-6.18, 4.07, 23.6], [-4.61, 7.63, 23.53], [-1.54, 1.95, 6.89], [-3.08, 1.13, 6.65], [-3.08, 0.0, 8.12], [-1.54, 3.29, 8.16], [-1.54, 2.17, 9.73], [-3.08, 1.08, 9.7], [-3.08, 0.0, 11.25], [-1.54, 3.27, 11.25], [-1.54, 2.18, 12.78], [-3.08, 1.09, 12.78], [-3.08, 0.0, 14.32], [-1.54, 3.26, 14.32], [-1.54, 2.18, 15.86], [-3.08, 1.09, 15.86], [-3.08, 0.0, 17.4], [-1.54, 3.26, 17.4], [-1.54, 2.17, 18.92], [-3.08, 1.09, 18.93], [-3.08, 8.68, 20.45], [-1.54, 3.28, 20.43], [-1.53, 2.19, 21.97], [-3.06, 1.1, 21.98], [-3.08, 8.58, 23.38], [-1.5, 3.35, 23.4], [-1.54, 6.3, 6.89], [-3.08, 5.48, 6.65], [-3.08, 4.35, 8.12], [-1.54, 7.64, 8.16], [-1.54, 6.52, 9.73], [-3.08, 5.43, 9.7], [-3.08, 4.35, 11.25], [-1.54, 7.62, 11.25], [-1.54, 6.53, 12.78], [-3.08, 5.44, 12.78], [-3.08, 4.35, 14.32], [-1.54, 7.61, 14.32], [-1.54, 6.53, 15.86], [-3.08, 5.44, 15.86], [-3.08, 4.35, 17.4], [-1.54, 7.61, 17.4], [-1.54, 6.52, 18.93], [-3.07, 5.43, 18.94], [-3.08, 4.36, 20.49], [-1.54, 7.61, 20.45], [-1.54, 6.56, 22.02], [-3.07, 5.45, 22.07], [-3.08, 4.24, 23.55], [-1.51, 7.7, 23.51], [-7.69, 1.95, 6.89], [-0.0, 1.13, 6.65], [-0.0, 0.0, 8.12], [-7.69, 3.29, 8.16], [-7.69, 2.17, 9.73], [-0.0, 1.08, 9.7], [-0.0, 0.0, 11.25], [-7.69, 3.27, 11.25], [-7.69, 2.18, 12.78], [0.0, 1.09, 12.78], [-9.23, 0.0, 14.32], [-7.69, 3.26, 14.32], [-7.69, 2.18, 15.86], [-9.23, 1.09, 15.86], [-9.23, 0.0, 17.4], [-7.69, 3.26, 17.4], [-7.68, 2.17, 18.93], [-9.22, 1.09, 18.92], [-9.22, 8.67, 20.44], [-7.69, 3.26, 20.46], [-7.7, 2.15, 21.99], [-0.01, 1.11, 21.93], [-9.21, 8.68, 23.41], [-7.81, 3.16, 23.55], [-7.69, 6.3, 6.89], [-0.0, 5.48, 6.65], [-0.0, 4.35, 8.12], [-7.69, 7.64, 8.16], [-7.69, 6.52, 9.73], [-0.0, 5.43, 9.7], [-0.0, 4.35, 11.25], [-7.69, 7.62, 11.25], [-7.69, 6.53, 12.78], [0.0, 5.44, 12.78], [-9.23, 4.35, 14.32], [-7.69, 7.61, 14.32], [-7.69, 6.53, 15.86], [-9.23, 5.44, 15.86], [-9.23, 4.35, 17.4], [-7.69, 7.61, 17.4], [-7.68, 6.52, 18.93], [-9.22, 5.45, 18.92], [-9.22, 4.36, 20.43], [-7.67, 7.6, 20.46], [-7.65, 6.55, 22.04], [-9.21, 5.52, 21.96], [-9.22, 4.28, 23.3], [-7.69, 7.69, 23.51], [-0.87, 0.32, 49.35], [-8.26, 1.19, 48.63], [-9.18, 7.28, 46.85], [-0.87, 0.32, 45.61], [-7.33, 8.16, 45.63], [-8.26, 1.19, 44.37], [-9.18, 7.28, 42.79], [-0.87, 0.32, 41.47], [-7.33, 8.16, 41.47], [-8.26, 1.19, 40.14], [-9.18, 7.29, 38.53], [-0.88, 0.32, 37.27], [-7.33, 8.15, 37.31], [-8.26, 1.19, 36.04], [-9.18, 7.28, 34.43], [-0.87, 0.32, 33.11], [-7.33, 8.16, 33.11], [-8.26, 1.19, 31.79], [-9.22, 7.28, 30.23], [-0.92, 0.32, 28.99], [-7.35, 8.23, 29.1], [-8.3, 1.13, 27.65], [-9.14, 7.21, 26.58], [-7.84, 6.4, 24.96], [-6.41, 2.06, 49.35], [-4.57, 2.93, 48.63], [-5.48, 0.32, 46.85], [-6.41, 2.06, 45.61], [-3.64, 1.19, 45.63], [-4.56, 2.93, 44.37], [-5.49, 0.32, 42.79], [-6.41, 2.06, 41.47], [-3.64, 1.2, 41.47], [-4.56, 2.93, 40.14], [-5.49, 0.33, 38.53], [-6.41, 2.06, 37.27], [-3.64, 1.19, 37.31], [-4.57, 2.93, 36.04], [-5.49, 0.32, 34.43], [-6.41, 2.06, 33.11], [-3.64, 1.2, 33.11], [-4.56, 2.93, 31.79], [-5.45, 0.4, 30.18], [-6.39, 2.09, 28.8], [-3.65, 1.22, 28.88], [-4.55, 2.98, 27.61], [-5.82, 0.72, 25.72], [-3.78, 1.81, 24.83], [-8.25, 5.54, 49.35], [-6.41, 6.41, 48.63], [-7.33, 3.8, 46.85], [-8.25, 5.54, 45.61], [-5.48, 4.67, 45.63], [-6.41, 6.41, 44.37], [-7.33, 3.8, 42.79], [-8.26, 5.54, 41.47], [-5.49, 4.68, 41.47], [-6.41, 6.41, 40.14], [-7.33, 3.81, 38.53], [-8.26, 5.54, 37.27], [-5.49, 4.67, 37.31], [-6.41, 6.41, 36.04], [-7.33, 3.8, 34.43], [-8.26, 5.54, 33.11], [-5.49, 4.68, 33.11], [-6.41, 6.41, 31.79], [-7.31, 3.75, 30.18], [-8.23, 5.5, 29.05], [-5.46, 4.68, 28.95], [-6.46, 6.51, 27.87], [-6.37, 4.88, 25.59], [-4.78, 6.36, 24.96], [-4.56, 7.28, 49.35], [-2.72, 8.15, 48.63], [-3.64, 5.54, 46.85], [-4.56, 7.28, 45.61], [-1.79, 6.42, 45.63], [-2.72, 8.15, 44.37], [-3.64, 5.54, 42.79], [-4.56, 7.28, 41.47], [-1.8, 6.42, 41.47], [-2.72, 8.15, 40.14], [-3.64, 5.55, 38.53], [-4.57, 7.28, 37.27], [-1.8, 6.41, 37.31], [-2.72, 8.15, 36.04], [-3.64, 5.54, 34.43], [-4.56, 7.28, 33.11], [-1.8, 6.42, 33.11], [-2.72, 8.15, 31.79], [-3.65, 5.54, 30.2], [-4.55, 7.32, 28.92], [-1.84, 6.38, 29.01], [-2.68, 8.13, 27.67], [-2.98, 5.18, 25.62], [-1.35, 6.54, 25.06], [-2.72, 3.8, 49.35], [-0.88, 4.67, 48.63], [-1.79, 2.06, 46.85], [-2.72, 3.8, 45.61], [-9.18, 2.93, 45.63], [-0.87, 4.67, 44.37], [-1.8, 2.06, 42.79], [-2.72, 3.8, 41.47], [-9.18, 2.94, 41.47], [-0.87, 4.67, 40.14], [-1.8, 2.07, 38.53], [-2.72, 3.8, 37.27], [-9.18, 2.93, 37.31], [-0.87, 4.67, 36.04], [-1.8, 2.06, 34.43], [-2.72, 3.8, 33.11], [-9.18, 2.94, 33.11], [-0.87, 4.67, 31.79], [-1.81, 2.07, 30.16], [-2.72, 3.81, 28.89], [-9.16, 2.9, 28.92], [-0.86, 4.67, 27.71], [-1.84, 1.69, 26.02], [-0.15, 2.18, 24.62]], "relaxed_positions_A": [[-4.62, 1.95, 6.89], [-6.15, 1.13, 6.65], [-6.15, 0.0, 8.12], [-4.62, 3.29, 8.16], [-4.62, 2.17, 9.73], [-6.15, 1.08, 9.7], [-6.15, 0.0, 11.25], [-4.62, 3.27, 11.25], [-4.61, 2.18, 12.78], [-6.15, 1.09, 12.78], [-6.15, 0.0, 14.32], [-4.61, 3.26, 14.32], [-4.61, 2.18, 15.86], [-6.15, 1.09, 15.86], [-6.15, 0.0, 17.4], [-4.61, 3.26, 17.4], [-4.62, 2.18, 18.94], [-6.15, 1.08, 18.96], [-6.14, 8.7, 20.51], [-4.61, 3.26, 20.48], [-4.61, 2.18, 22.04], [-6.15, 1.1, 22.09], [-6.13, 8.65, 23.64], [-4.56, 3.19, 23.58], [-4.62, 6.3, 6.89], [-6.15, 5.48, 6.65], [-6.15, 4.35, 8.12], [-4.62, 7.64, 8.16], [-4.62, 6.52, 9.73], [-6.15, 5.43, 9.7], [-6.15, 4.35, 11.25], [-4.62, 7.62, 11.25], [-4.61, 6.53, 12.78], [-6.15, 5.44, 12.78], [-6.15, 4.35, 14.32], [-4.61, 7.61, 14.32], [-4.61, 6.53, 15.86], [-6.15, 5.44, 15.86], [-6.15, 4.35, 17.4], [-4.61, 7.61, 17.4], [-4.62, 6.52, 18.94], [-6.15, 5.43, 18.95], [-6.15, 4.34, 20.51], [-4.62, 7.59, 20.49], [-4.62, 6.5, 22.07], [-6.16, 5.38, 22.12], [-6.18, 4.09, 23.61], [-4.61, 7.64, 23.54], [-1.54, 1.95, 6.89], [-3.08, 1.13, 6.65], [-3.08, 0.0, 8.12], [-1.54, 3.29, 8.16], [-1.54, 2.17, 9.73], [-3.08, 1.08, 9.7], [-3.08, 0.0, 11.25], [-1.54, 3.27, 11.25], [-1.54, 2.18, 12.78], [-3.08, 1.09, 12.78], [-3.08, 0.0, 14.32], [-1.54, 3.26, 14.32], [-1.54, 2.18, 15.86], [-3.08, 1.09, 15.86], [-3.08, 0.0, 17.4], [-1.54, 3.26, 17.4], [-1.54, 2.17, 18.93], [-3.08, 1.09, 18.94], [-3.08, 8.68, 20.46], [-1.54, 3.27, 20.45], [-1.52, 2.2, 21.99], [-3.06, 1.11, 21.99], [-3.08, 8.59, 23.38], [-1.48, 3.36, 23.44], [-1.54, 6.3, 6.89], [-3.08, 5.48, 6.65], [-3.08, 4.35, 8.12], [-1.54, 7.64, 8.16], [-1.54, 6.52, 9.73], [-3.08, 5.43, 9.7], [-3.08, 4.35, 11.25], [-1.54, 7.62, 11.25], [-1.54, 6.53, 12.78], [-3.08, 5.44, 12.78], [-3.08, 4.35, 14.32], [-1.54, 7.61, 14.32], [-1.54, 6.53, 15.86], [-3.08, 5.44, 15.86], [-3.08, 4.35, 17.4], [-1.54, 7.61, 17.4], [-1.54, 6.52, 18.93], [-3.08, 5.44, 18.95], [-3.08, 4.35, 20.5], [-1.55, 7.6, 20.45], [-1.55, 6.55, 22.02], [-3.07, 5.45, 22.07], [-3.06, 4.25, 23.56], [-1.52, 7.69, 23.51], [-7.69, 1.95, 6.89], [-0.0, 1.13, 6.65], [-0.0, 0.0, 8.12], [-7.69, 3.29, 8.16], [-7.69, 2.17, 9.73], [-0.0, 1.08, 9.7], [-0.0, 0.0, 11.25], [-7.69, 3.27, 11.25], [-7.69, 2.18, 12.78], [0.0, 1.09, 12.78], [-9.23, 0.0, 14.32], [-7.69, 3.26, 14.32], [-7.69, 2.18, 15.86], [-9.23, 1.09, 15.86], [-9.23, 0.0, 17.4], [-7.69, 3.26, 17.4], [-7.68, 2.17, 18.93], [-9.23, 1.09, 18.93], [-9.23, 8.67, 20.45], [-7.69, 3.26, 20.47], [-7.7, 2.15, 22.0], [-0.01, 1.1, 21.95], [-9.21, 8.65, 23.41], [-7.81, 3.18, 23.53], [-7.69, 6.3, 6.89], [-0.0, 5.48, 6.65], [-0.0, 4.35, 8.12], [-7.69, 7.64, 8.16], [-7.69, 6.52, 9.73], [-0.0, 5.43, 9.7], [-0.0, 4.35, 11.25], [-7.69, 7.62, 11.25], [-7.69, 6.53, 12.78], [0.0, 5.44, 12.78], [-9.23, 4.35, 14.32], [-7.69, 7.61, 14.32], [-7.69, 6.53, 15.86], [-9.23, 5.44, 15.86], [-9.23, 4.35, 17.4], [-7.69, 7.61, 17.4], [-7.68, 6.53, 18.94], [-9.23, 5.45, 18.92], [-9.23, 4.35, 20.44], [-7.67, 7.61, 20.47], [-7.66, 6.55, 22.04], [-9.21, 5.53, 21.94], [-9.21, 4.3, 23.28], [-7.69, 7.67, 23.53], [-0.92, 0.35, 49.48], [-8.31, 1.22, 48.76], [-9.22, 7.31, 46.98], [-0.92, 0.35, 45.74], [-7.38, 8.18, 45.76], [-8.3, 1.22, 44.5], [-9.22, 7.31, 42.92], [-0.92, 0.35, 41.6], [-7.38, 8.19, 41.6], [-8.3, 1.22, 40.27], [-9.23, 7.32, 38.66], [-0.92, 0.35, 37.4], [-7.38, 8.18, 37.44], [-8.3, 1.22, 36.17], [-9.22, 7.31, 34.56], [-0.92, 0.35, 33.24], [-7.38, 8.19, 33.24], [-8.3, 1.22, 31.92], [-9.26, 7.31, 30.34], [-0.96, 0.34, 29.09], [-7.4, 8.26, 29.19], [-8.34, 1.16, 27.73], [-9.18, 7.22, 26.68], [-7.9, 6.39, 24.99], [-6.46, 2.09, 49.48], [-4.62, 2.96, 48.76], [-5.53, 0.35, 46.98], [-6.46, 2.09, 45.74], [-3.69, 1.22, 45.76], [-4.61, 2.96, 44.5], [-5.53, 0.35, 42.92], [-6.46, 2.09, 41.6], [-3.69, 1.22, 41.6], [-4.61, 2.96, 40.27], [-5.53, 0.35, 38.66], [-6.46, 2.09, 37.4], [-3.69, 1.22, 37.44], [-4.61, 2.96, 36.17], [-5.53, 0.35, 34.56], [-6.46, 2.09, 33.24], [-3.69, 1.22, 33.24], [-4.61, 2.96, 31.92], [-5.5, 0.42, 30.28], [-6.44, 2.11, 28.9], [-3.69, 1.24, 28.99], [-4.6, 3.01, 27.71], [-5.84, 0.66, 25.79], [-3.77, 1.85, 24.92], [-8.3, 5.57, 49.48], [-6.46, 6.44, 48.76], [-7.38, 3.83, 46.98], [-8.3, 5.57, 45.74], [-5.53, 4.7, 45.76], [-6.46, 6.44, 44.5], [-7.38, 3.83, 42.92], [-8.3, 5.57, 41.6], [-5.53, 4.71, 41.6], [-6.46, 6.44, 40.27], [-7.38, 3.84, 38.66], [-8.31, 5.57, 37.4], [-5.54, 4.7, 37.44], [-6.46, 6.44, 36.17], [-7.38, 3.83, 34.56], [-8.3, 5.57, 33.24], [-5.53, 4.71, 33.24], [-6.46, 6.44, 31.92], [-7.36, 3.77, 30.3], [-8.28, 5.52, 29.16], [-5.51, 4.7, 29.04], [-6.52, 6.53, 27.96], [-6.41, 4.85, 25.66], [-4.8, 6.38, 25.03], [-4.61, 7.31, 49.48], [-2.77, 8.18, 48.76], [-3.69, 5.57, 46.98], [-4.61, 7.31, 45.74], [-1.84, 6.44, 45.76], [-2.77, 8.18, 44.5], [-3.69, 5.57, 42.92], [-4.61, 7.31, 41.6], [-1.84, 6.45, 41.6], [-2.77, 8.18, 40.27], [-3.69, 5.58, 38.66], [-4.61, 7.31, 37.4], [-1.84, 6.44, 37.44], [-2.77, 8.18, 36.17], [-3.69, 5.57, 34.56], [-4.61, 7.31, 33.24], [-1.84, 6.45, 33.24], [-2.77, 8.18, 31.92], [-3.7, 5.57, 30.32], [-4.6, 7.34, 29.02], [-1.88, 6.41, 29.12], [-2.72, 8.16, 27.79], [-2.99, 5.16, 25.66], [-1.35, 6.54, 25.07], [-2.76, 3.83, 49.48], [-0.92, 4.7, 48.76], [-1.84, 2.09, 46.98], [-2.76, 3.83, 45.74], [-9.22, 2.96, 45.76], [-0.92, 4.7, 44.5], [-1.84, 2.09, 42.92], [-2.77, 3.83, 41.6], [-9.22, 2.97, 41.6], [-0.92, 4.7, 40.27], [-1.84, 2.09, 38.66], [-2.77, 3.83, 37.4], [-9.23, 2.96, 37.44], [-0.92, 4.7, 36.17], [-1.84, 2.09, 34.56], [-2.77, 3.83, 33.24], [-9.22, 2.97, 33.24], [-0.92, 4.7, 31.92], [-1.85, 2.1, 30.27], [-2.78, 3.84, 28.99], [-9.2, 2.93, 29.0], [-0.91, 4.71, 27.83], [-1.81, 1.67, 26.08], [-0.18, 2.19, 24.65]], "largest_force_eV_per_A": 0.091}, "notes_on_the_results": {"warnings": ["LaCuOS's bare levels, and so the dipole, are those of its partly filled plane, and may be far from a real surface's. So may the line-up, where the crystals hardly bond.", "The joined cell has rearranged, moving an atom of Cu in LaCuOS by 1.9 Å, and another search could end elsewhere.", "The crystals have begun to react or mix, and the values include that. These atoms have lost at least half of their shortest bonds to their own crystal, and are bonded to the other: 1 S of LaCuOS (from Cu to Si) and 1 Cu of LaCuOS (from S to C).", "Alone, the slab of LaCuOS has rearranged, moving an atom of Cu by 2.9 Å. Its bare levels are that slab's, and the work is measured against it."]}, "run_times": ["structure search with the learned potential PET-MAD and D3 (264 atoms): 758 s on 16 vCPUs (AMD EPYC).", "r²SCAN+rVV10 potentials and edges of a bulk crystal in our DFT code, 2 runs (2 to 8 atoms): 4 to 6 s each on 16 vCPUs (AMD EPYC, Intel Xeon).", "HSE06 band edges of a bulk crystal in our DFT code, 2 runs (2 to 8 atoms): 8 to 9 s each on 16 vCPUs (AMD EPYC, Intel Xeon).", "r²SCAN+rVV10 relaxation of a slab in our DFT code, 3 runs (120 to 264 atoms): 67 to 1,303 s each on 16 vCPUs (AMD EPYC).", "r²SCAN+rVV10 single point of a slab in our DFT code, 3 runs (120 to 264 atoms): 62 to 1,156 s each on 16 vCPUs (AMD EPYC, Intel Xeon)."]}